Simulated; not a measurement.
{"material": "P6₃mc ZnS(10-10) [4H polytype] on Pm-3m KMgH₃(100)", "family": "junctions of semiconductors and insulators", "design": {"substrate": "KMgH3", "film": "ZnS P6_3mc", "fit": 1}, "method": "One abrupt interface between two stoichiometric slabs in vacuum, at 0 K, with the film strained to the substrate. Indices are on the axes of each space group's standard setting. Each crystal was relaxed beforehand in r²SCAN+rVV10 in VASP. The learned potential PET-MAD ranked its faces and endings, and with D3 chose the arrangement, and but for magnetic metals and some other magnets set the film's thinning and inner displacements and each slab's far face, which DFT holds as they are. r²SCAN+rVV10 in our DFT code (PAW, 480 eV, dipole correction) relaxed up to 6 Å on each side of the interface, and the same atoms of each slab alone, for up to three pairs of endings. The values are those of the pair with the highest work of separation less the cost of its two cuts, which is the potential's less what the bare slabs gain in DFT. Band edges are those of the unstrained bulk crystals in HSE06, plus any spin–orbit shift from r²SCAN in VASP, lined up by the atoms' potentials in each slab's middle, and followed to the interface along any field there.", "check_against_measurements": {"summary": "The valence offsets were compared with published measurements on 103 pairs, whatever face was measured, and the conduction offsets on 40, many of them derived from measured gaps. They were 0.91 and 0.93 eV off (root mean square). Half of the valence offsets were within 0.38 eV, but 19 missed by over 1 eV, and the worst by 3.9 eV. Sorted afterwards, those with a face that is said to be made neutral by a partly filled plane, or with a warning of a field, did no better than predicting no change, and those with a gap of over 6 eV were about 1.2 eV off. The work and the dipole are unchecked. About a fifth of the library was added after this comparison: most of its magnets, ordered alloys and semimetals, every crystal of over 24 atoms, and those with Pr, Nd or a noble gas.", "properties": {"valence offset": {"bar": "missed, with a mean error in a change of 0.92 eV, against a bar of 0.35 and 1.76 for predicting no change", "least_change_taken_as_resolved": "0.95 eV"}, "conduction offset": {"bar": "missed, with a mean error in a change of 0.70 eV, against a bar of 0.35 and 1.42 for predicting no change", "least_change_taken_as_resolved": "0.95 eV"}}}, "warnings": ["Nothing tests how far the two crystals would react in time, or whether this interface could be grown. Other faces, endings or oxygen contents can give very different values."], "caution": "Some of these results are doubtful; see the notes after them.", "substrate": {"formula": "KMgH3", "space_group": "Pm-3m", "lattice_lengths_A": [3.974, 3.974, 3.974], "face": "(100)", "cells_in_the_ending": 2, "outer_planes_before_relaxing": "KH, Mg₂H₄ at 2.0 Å", "on_the_relaxed_bare_face": "each element's outermost atom lies at a depth of 0.0 Å for H, 0.1 Å for K and 1.9 Å for Mg", "hse06_gap_eV": 3.62, "r2scan_rvv10_gap_without_spin_orbit_coupling_eV": 3.22, "spin_orbit_coupling_included": false, "bare_ionisation_energy_eV": 4.28, "bare_electron_affinity_eV": 0.66}, "film": {"formula": "ZnS", "space_group": "P6_3mc", "lattice_lengths_A": [3.796, 3.796, 12.425], "face": "(10-10)", "cells_in_the_ending": 1, "outer_planes_before_relaxing": "ZnS, Zn₂S₂ at 1.1 Å, ZnS at 2.2 Å", "on_the_relaxed_bare_face": "each element's outermost atom lies at a depth of 0.0 Å for S and 0.6 Å for Zn", "note": "The lattice lengths are the unstrained crystal's, and the bare levels the strained film's.", "hse06_gap_eV": 3.44, "r2scan_rvv10_gap_without_spin_orbit_coupling_eV": 2.73, "spin_orbit_coupling_included": true, "bare_ionisation_energy_eV": 6.77, "bare_electron_affinity_eV": 3.33}, "fit": "2 cells of ZnS(10-10) on 6 of KMgH₃(100), with [1-210] along [001], in 94.7 Å² and 246 atoms; the film is strained by +4.7% and −4.1% in the plane and −0.6% along its normal", "values": {"valence_offset_eV": -0.23, "conduction_offset_eV": -0.4, "work_of_separation_J_per_m2": 0.75, "shortest_distance_across_A": 1.63, "interface_dipole_eV": 2.26, "alignment": "staggered (type II), with the lower conduction edge in ZnS and the higher valence edge in KMgH₃"}, "standard_errors": {}, "definitions": {"valence_offset_eV": "The film's valence edge less the substrate's.", "conduction_offset_eV": "The film's conduction edge less the substrate's.", "work_of_separation_J_per_m2": "The energy to part the interface into two relaxed slabs, with the film still strained.", "shortest_distance_across_A": "The shortest distance between an atom of the substrate and one of the film.", "interface_dipole_eV": "How far joining raises the film's levels against the substrate's, from where a common vacuum level puts them."}, "search": ["the learned potential PET-MAD, with D3's dispersion, relaxed 32 placings, and has a work of separation of 0.79 J/m² for this one", "KMgH₃(100) is made neutral by a partly filled outer plane, and ends, before relaxing and in 2 cells of its face, in KH, Mg₂H₄ at 2.0 Å", "ZnS ends, before relaxing and in one cell of its face, in ZnS, Zn₂S₂ at 1.1 Å, ZnS at 2.2 Å", "this ZnS is the 4H polytype, with four planes of anions to a repeat"], "other_endings": [], "bonding": "shortest distance across 1.63 Å (Zn–H, the film's atom first); contacts within 1.17 times their covalent radii and 0.7 Å of both atoms' shortest: Zn–H 2.1 per nm² at 1.63–1.64 Å, S–K 5.3 per nm² at 2.92–3.52 Å, Zn–K 3.2 per nm² at 3.37–3.51 Å", "structure": {"cell_A": [[0.0, 7.947, 0.0], [-11.921, -3.974, 0.0], [0.0, 0.0, 53.76]], "symbols": "K H Mg H H Mg H H K H K H Mg H H Mg H H K H K H Mg H H Mg H H K H K H Mg H H Mg H H K H K H Mg H H Mg H H K H K H Mg H H Mg H H K H K H Mg H H Mg H H K H K H Mg H H Mg H H K H K H Mg H H Mg H H K H K H Mg H H Mg H H K H K H Mg H H Mg H H K H K H Mg H H Mg H H K H K H Mg H H Mg H H K H K H Mg H H Mg H H K H K H Mg H H Mg H H K H Zn S Zn Zn S S Zn S Zn S Zn Zn S S Zn S Zn S Zn Zn S S Zn S Zn S Zn Zn S S Zn S Zn S Zn Zn S S Zn S Zn S Zn Zn S S Zn S Zn S Zn Zn S S Zn S Zn S Zn Zn S S Zn S Zn S Zn Zn S S Zn S Zn S Zn Zn S S Zn S Zn S Zn Zn S S Zn S Zn S Zn Zn S S Zn S", "substrate_atoms": 150, "positions_from_the_learned_potential_A": [[-7.95, -0.01, 6.86], [-9.94, -1.99, 6.8], [-9.93, -1.99, 8.68], [-7.89, -1.94, 8.83], [-5.91, 4.03, 8.83], [-9.94, 1.98, 9.04], [-8.01, 1.94, 8.83], [-9.98, 3.91, 8.83], [-7.95, -0.0, 10.82], [-9.94, -1.99, 10.78], [-7.95, 3.97, 10.78], [-9.94, 1.99, 10.9], [-9.93, -1.99, 12.81], [-7.95, -1.99, 12.81], [-5.96, 3.97, 12.81], [-9.93, 1.99, 12.81], [-7.95, 1.99, 12.81], [-9.93, 3.97, 12.81], [-7.95, 0.0, 14.8], [-9.93, -1.99, 14.8], [-7.95, 3.97, 14.8], [-9.93, 1.99, 14.8], [-9.93, -1.99, 16.78], [-7.95, -1.99, 16.78], [-5.96, 3.97, 16.78], [-9.93, 1.99, 16.78], [-7.95, 1.99, 16.78], [-9.93, 3.97, 16.78], [-7.95, 0.0, 18.77], [-9.93, -1.99, 18.77], [-7.95, 3.97, 18.77], [-9.93, 1.99, 18.77], [-9.93, -1.99, 20.76], [-7.95, -1.99, 20.76], [-5.96, 3.97, 20.76], [-9.93, 1.99, 20.76], [-7.95, 1.99, 20.76], [-9.93, 3.97, 20.76], [-7.93, 0.03, 22.81], [-9.94, -2.0, 22.68], [-7.94, 3.95, 22.75], [-9.94, 1.99, 22.76], [-9.93, -1.99, 24.55], [-7.98, -2.02, 24.83], [-5.99, 3.99, 24.73], [-9.9, 1.98, 24.82], [-7.89, 2.06, 24.66], [-9.91, 4.05, 24.71], [-8.09, 3.81, 26.83], [-9.87, 1.92, 26.63], [-0.0, 7.94, 6.86], [-2.0, 5.96, 6.8], [-1.99, 5.96, 8.68], [-11.86, 2.03, 8.83], [-9.89, 0.06, 8.83], [-1.99, 1.98, 9.04], [-0.07, 1.94, 8.83], [-2.04, 3.91, 8.83], [-11.92, 3.97, 10.82], [-1.99, 5.96, 10.78], [-0.0, 3.97, 10.78], [-1.99, 1.99, 10.9], [-1.99, 5.96, 12.81], [0.0, 5.96, 12.81], [-9.93, -0.0, 12.81], [-1.99, 1.99, 12.81], [0.0, 1.99, 12.81], [-1.99, 3.97, 12.81], [0.0, 0.0, 14.8], [-1.99, 5.96, 14.8], [0.0, 3.97, 14.8], [-1.99, 1.99, 14.8], [-1.99, 5.96, 16.78], [0.0, 5.96, 16.78], [-9.93, -0.0, 16.78], [-1.99, 1.99, 16.78], [0.0, 1.99, 16.78], [-1.99, 3.97, 16.78], [0.0, 0.0, 18.77], [-1.99, 5.96, 18.77], [0.0, 3.97, 18.77], [-1.99, 1.99, 18.77], [-1.99, 5.96, 20.76], [0.0, 5.96, 20.76], [-9.93, -0.0, 20.76], [-1.99, 1.99, 20.76], [0.0, 1.99, 20.76], [-1.99, 3.97, 20.76], [-11.91, 3.95, 22.79], [-2.0, 5.96, 22.7], [-11.9, 0.03, 22.73], [-1.96, 2.0, 22.72], [-1.99, 5.94, 24.61], [-0.08, 5.92, 24.68], [-9.99, -0.08, 24.66], [-1.98, 2.02, 24.63], [-0.02, 2.03, 24.81], [-1.96, 3.97, 24.75], [-11.85, 0.14, 26.67], [-5.8, 2.06, 26.81], [-3.98, 3.97, 6.86], [-5.97, 1.98, 6.8], [-5.96, 1.98, 8.68], [-3.91, 2.03, 8.83], [-1.94, 0.06, 8.83], [-5.96, 5.96, 9.04], [-4.04, 5.91, 8.83], [-6.01, -0.07, 8.83], [-3.97, 3.97, 10.82], [-5.96, 1.98, 10.78], [-3.98, -0.0, 10.78], [-5.96, -1.99, 10.9], [-5.96, 1.99, 12.81], [-3.97, 1.99, 12.81], [-1.99, 0.0, 12.81], [-5.96, 5.96, 12.81], [-3.97, 5.96, 12.81], [-5.96, 0.0, 12.81], [-3.97, 3.97, 14.8], [-5.96, 1.99, 14.8], [-3.97, 0.0, 14.8], [-5.96, 5.96, 14.8], [-5.96, 1.99, 16.78], [-3.97, 1.99, 16.78], [-1.99, 0.0, 16.78], [-5.96, 5.96, 16.78], [-3.97, 5.96, 16.78], [-5.96, 0.0, 16.78], [-3.97, 3.97, 18.77], [-5.96, 1.99, 18.77], [-3.97, 0.0, 18.77], [-5.96, 5.96, 18.77], [-5.96, 1.99, 20.76], [-3.97, 1.99, 20.76], [-1.99, 0.0, 20.76], [-5.96, 5.96, 20.76], [-3.97, 5.96, 20.76], [-5.96, 0.0, 20.76], [-4.0, 3.98, 22.78], [-5.94, 2.0, 22.73], [-4.0, 0.0, 22.73], [-5.98, -1.99, 22.75], [-5.96, 2.02, 24.73], [-3.93, 1.97, 24.66], [-2.01, 0.02, 24.71], [-5.98, 5.93, 24.76], [-3.94, 5.99, 24.67], [-5.92, 0.0, 24.71], [-3.96, 0.01, 26.39], [-5.81, 5.92, 26.82], [-10.68, 0.03, 46.33], [-8.62, 0.02, 46.96], [-7.89, 2.01, 45.95], [-2.01, 2.01, 45.26], [-5.62, 2.01, 45.86], [-11.76, -1.96, 45.83], [-5.31, 0.03, 44.78], [-2.88, 0.03, 44.68], [-10.97, -1.96, 43.53], [-8.7, -1.96, 43.62], [-8.09, 4.0, 42.51], [-2.13, 4.0, 42.46], [-5.79, 4.01, 42.48], [-11.75, 0.03, 42.55], [-5.13, 2.02, 41.46], [-2.83, 2.01, 41.49], [-11.09, 0.04, 40.31], [-8.78, 0.02, 40.28], [-8.11, 2.01, 39.23], [-2.15, 2.01, 39.27], [-5.81, 2.02, 39.24], [-11.77, -1.95, 39.26], [-5.13, 0.03, 38.19], [-2.83, 0.02, 38.22], [-11.09, -1.95, 37.04], [-8.78, -1.96, 37.01], [-8.11, 3.99, 35.97], [-2.15, 3.99, 36.0], [-5.81, 4.01, 35.97], [-11.77, 0.04, 35.99], [-5.13, 2.02, 34.93], [-2.83, 2.01, 34.95], [-11.09, 0.04, 33.77], [-8.78, 0.02, 33.75], [-8.09, 2.0, 32.77], [-2.14, 2.0, 32.73], [-5.79, 1.99, 32.68], [-11.76, -1.96, 32.77], [-5.02, 0.03, 31.59], [-2.74, 0.03, 31.61], [-11.25, -2.02, 30.5], [-8.83, -1.93, 30.52], [-7.9, 4.01, 30.18], [-2.07, 3.99, 29.41], [-5.79, 3.99, 29.45], [-11.7, 0.02, 29.58], [-5.03, 2.12, 28.26], [-2.73, 2.05, 28.25], [-10.68, 4.0, 46.33], [-8.62, 4.0, 46.96], [-7.89, -1.96, 45.95], [-2.01, 5.99, 45.26], [-5.62, 5.99, 45.86], [-11.76, 2.01, 45.83], [-5.31, 4.0, 44.78], [-2.88, 4.0, 44.68], [-10.97, 2.02, 43.53], [-8.7, 2.01, 43.62], [-8.09, 0.03, 42.51], [-2.13, 0.02, 42.46], [-5.79, 0.03, 42.48], [-11.75, 4.0, 42.55], [-5.13, 5.99, 41.46], [-2.83, 5.98, 41.49], [-11.09, 4.01, 40.31], [-8.78, 4.0, 40.28], [-8.11, -1.97, 39.23], [-2.15, 5.98, 39.27], [-5.81, 5.99, 39.24], [-11.77, 2.02, 39.26], [-5.13, 4.01, 38.19], [-2.83, 4.0, 38.22], [-11.09, 2.02, 37.04], [-8.78, 2.01, 37.01], [-8.11, 0.02, 35.97], [-2.15, 0.02, 36.0], [-5.81, 0.03, 35.97], [-11.77, 4.01, 35.99], [-5.13, 5.99, 34.93], [-2.83, 5.98, 34.95], [-11.09, 4.01, 33.77], [-8.78, 4.0, 33.75], [-8.08, -1.95, 32.76], [-2.13, 6.0, 32.73], [-5.78, 6.01, 32.68], [-11.75, 2.03, 32.76], [-5.04, 4.0, 31.71], [-2.78, 4.0, 31.67], [-11.24, 2.09, 30.47], [-8.83, 2.0, 30.53], [-7.85, 0.04, 29.92], [-2.01, 0.03, 29.31], [-5.71, 0.02, 29.33], [-11.63, 4.02, 29.3], [-5.03, 5.86, 28.27], [-2.73, 5.95, 28.26]], "relaxed_positions_A": [[-7.95, -0.01, 6.86], [-9.94, -1.99, 6.8], [-9.93, -1.99, 8.68], [-7.89, -1.94, 8.83], [-5.91, 4.03, 8.83], [-9.94, 1.98, 9.04], [-8.01, 1.94, 8.83], [-9.98, 3.91, 8.83], [-7.95, -0.0, 10.82], [-9.94, -1.99, 10.78], [-7.95, 3.97, 10.78], [-9.94, 1.99, 10.9], [-9.93, -1.99, 12.81], [-7.95, -1.99, 12.81], [-5.96, 3.97, 12.81], [-9.93, 1.99, 12.81], [-7.95, 1.99, 12.81], [-9.93, 3.97, 12.81], [-7.95, 0.0, 14.8], [-9.93, -1.99, 14.8], [-7.95, 3.97, 14.8], [-9.93, 1.99, 14.8], [-9.93, -1.99, 16.78], [-7.95, -1.99, 16.78], [-5.96, 3.97, 16.78], [-9.93, 1.99, 16.78], [-7.95, 1.99, 16.78], [-9.93, 3.97, 16.78], [-7.95, 0.0, 18.77], [-9.93, -1.99, 18.77], [-7.95, 3.97, 18.77], [-9.93, 1.99, 18.77], [-9.93, -1.99, 20.76], [-7.95, -1.99, 20.76], [-5.96, 3.97, 20.76], [-9.93, 1.99, 20.76], [-7.95, 1.99, 20.76], [-9.93, 3.97, 20.76], [-7.93, 0.03, 22.8], [-9.94, -2.0, 22.69], [-7.94, 3.95, 22.75], [-9.94, 1.99, 22.78], [-9.94, -1.99, 24.56], [-7.98, -2.03, 24.86], [-5.99, 3.99, 24.74], [-9.91, 1.98, 24.82], [-7.89, 2.06, 24.68], [-9.9, 4.05, 24.73], [-8.06, 3.8, 26.81], [-9.86, 1.91, 26.65], [-0.0, 7.94, 6.86], [-2.0, 5.96, 6.8], [-1.99, 5.96, 8.68], [-11.86, 2.03, 8.83], [-9.89, 0.06, 8.83], [-1.99, 1.98, 9.04], [-0.07, 1.94, 8.83], [-2.04, 3.91, 8.83], [-11.92, 3.97, 10.82], [-1.99, 5.96, 10.78], [-0.0, 3.97, 10.78], [-1.99, 1.99, 10.9], [-1.99, 5.96, 12.81], [0.0, 5.96, 12.81], [-9.93, 0.0, 12.81], [-1.99, 1.99, 12.81], [0.0, 1.99, 12.81], [-1.99, 3.97, 12.81], [0.0, 0.0, 14.8], [-1.99, 5.96, 14.8], [0.0, 3.97, 14.8], [-1.99, 1.99, 14.8], [-1.99, 5.96, 16.78], [0.0, 5.96, 16.78], [-9.93, 0.0, 16.78], [-1.99, 1.99, 16.78], [0.0, 1.99, 16.78], [-1.99, 3.97, 16.78], [0.0, 0.0, 18.77], [-1.99, 5.96, 18.77], [0.0, 3.97, 18.77], [-1.99, 1.99, 18.77], [-1.99, 5.96, 20.76], [0.0, 5.96, 20.76], [-9.93, 0.0, 20.76], [-1.99, 1.99, 20.76], [0.0, 1.99, 20.76], [-1.99, 3.97, 20.76], [-11.91, 3.94, 22.78], [-2.0, 5.96, 22.7], [-11.9, 0.03, 22.73], [-1.95, 2.0, 22.72], [-2.0, 5.95, 24.6], [-0.08, 5.92, 24.69], [-10.0, -0.08, 24.67], [-1.98, 2.02, 24.63], [-0.02, 2.03, 24.83], [-1.96, 3.98, 24.77], [-11.89, 0.19, 26.68], [-5.81, 2.05, 26.84], [-3.98, 3.97, 6.86], [-5.97, 1.98, 6.8], [-5.96, 1.98, 8.68], [-3.91, 2.03, 8.83], [-1.94, 0.06, 8.83], [-5.96, 5.96, 9.04], [-4.04, 5.91, 8.83], [-6.01, -0.07, 8.83], [-3.97, 3.97, 10.82], [-5.96, 1.98, 10.78], [-3.98, -0.0, 10.78], [-5.96, -1.99, 10.9], [-5.96, 1.99, 12.81], [-3.97, 1.99, 12.81], [-1.99, 0.0, 12.81], [-5.96, 5.96, 12.81], [-3.97, 5.96, 12.81], [-5.96, 0.0, 12.81], [-3.97, 3.97, 14.8], [-5.96, 1.99, 14.8], [-3.97, 0.0, 14.8], [-5.96, 5.96, 14.8], [-5.96, 1.99, 16.78], [-3.97, 1.99, 16.78], [-1.99, 0.0, 16.78], [-5.96, 5.96, 16.78], [-3.97, 5.96, 16.78], [-5.96, 0.0, 16.78], [-3.97, 3.97, 18.77], [-5.96, 1.99, 18.77], [-3.97, 0.0, 18.77], [-5.96, 5.96, 18.77], [-5.96, 1.99, 20.76], [-3.97, 1.99, 20.76], [-1.99, 0.0, 20.76], [-5.96, 5.96, 20.76], [-3.97, 5.96, 20.76], [-5.96, 0.0, 20.76], [-4.0, 3.98, 22.77], [-5.93, 2.0, 22.74], [-4.0, 0.0, 22.72], [-5.98, -1.99, 22.76], [-5.95, 2.02, 24.72], [-3.94, 1.96, 24.68], [-2.01, 0.02, 24.73], [-5.97, 5.93, 24.76], [-3.94, 6.0, 24.69], [-5.91, -0.0, 24.72], [-3.96, 0.01, 26.4], [-5.81, 5.92, 26.85], [-10.68, 0.03, 46.35], [-8.62, 0.02, 46.98], [-7.89, 2.01, 45.97], [-2.01, 2.01, 45.28], [-5.62, 2.01, 45.88], [-11.76, -1.96, 45.85], [-5.3, 0.02, 44.8], [-2.87, 0.02, 44.7], [-10.97, -1.96, 43.55], [-8.69, -1.96, 43.64], [-8.09, 4.0, 42.53], [-2.13, 3.99, 42.48], [-5.79, 4.0, 42.51], [-11.74, 0.03, 42.57], [-5.12, 2.02, 41.48], [-2.82, 2.01, 41.51], [-11.08, 0.04, 40.33], [-8.78, 0.02, 40.3], [-8.11, 2.0, 39.26], [-2.15, 2.0, 39.29], [-5.81, 2.02, 39.26], [-11.77, -1.95, 39.28], [-5.12, 0.03, 38.21], [-2.82, 0.02, 38.24], [-11.08, -1.95, 37.06], [-8.78, -1.97, 37.03], [-8.11, 3.99, 35.99], [-2.15, 3.99, 36.02], [-5.81, 4.01, 36.0], [-11.77, 0.03, 36.02], [-5.12, 2.02, 34.95], [-2.82, 2.01, 34.98], [-11.08, 0.04, 33.8], [-8.78, 0.02, 33.77], [-8.09, 2.0, 32.78], [-2.14, 2.0, 32.74], [-5.79, 1.99, 32.71], [-11.75, -1.97, 32.8], [-5.02, 0.02, 31.61], [-2.74, 0.03, 31.63], [-11.25, -2.03, 30.52], [-8.83, -1.93, 30.53], [-7.9, 4.01, 30.17], [-2.08, 3.99, 29.44], [-5.78, 3.99, 29.49], [-11.71, 0.01, 29.6], [-5.04, 2.12, 28.29], [-2.74, 2.05, 28.28], [-10.68, 4.0, 46.35], [-8.62, 4.0, 46.98], [-7.89, -1.97, 45.97], [-2.01, 5.99, 45.28], [-5.62, 5.98, 45.88], [-11.76, 2.01, 45.85], [-5.3, 4.0, 44.8], [-2.87, 4.0, 44.7], [-10.97, 2.02, 43.55], [-8.69, 2.01, 43.64], [-8.09, 0.03, 42.53], [-2.13, 0.02, 42.48], [-5.79, 0.03, 42.51], [-11.74, 4.0, 42.57], [-5.12, 5.99, 41.48], [-2.82, 5.98, 41.51], [-11.08, 4.01, 40.33], [-8.78, 3.99, 40.3], [-8.11, -1.97, 39.26], [-2.15, 5.98, 39.29], [-5.81, 5.99, 39.26], [-11.77, 2.02, 39.28], [-5.12, 4.01, 38.21], [-2.82, 3.99, 38.24], [-11.08, 2.02, 37.06], [-8.78, 2.01, 37.03], [-8.11, 0.02, 35.99], [-2.15, 0.02, 36.02], [-5.81, 0.03, 36.0], [-11.77, 4.01, 36.02], [-5.12, 5.99, 34.95], [-2.82, 5.98, 34.98], [-11.08, 4.01, 33.8], [-8.78, 3.99, 33.77], [-8.09, -1.95, 32.78], [-2.13, 6.0, 32.74], [-5.79, 6.0, 32.7], [-11.75, 2.03, 32.78], [-5.04, 4.0, 31.74], [-2.77, 4.0, 31.71], [-11.24, 2.08, 30.49], [-8.83, 2.0, 30.54], [-7.86, 0.04, 29.92], [-2.02, 0.03, 29.32], [-5.71, 0.02, 29.37], [-11.64, 4.01, 29.33], [-5.04, 5.86, 28.29], [-2.73, 5.94, 28.29]], "largest_force_eV_per_A": 0.05}, "notes_on_the_results": {"warnings": ["KMgH₃'s bare levels, and so the dipole, are those of its partly filled plane, and may be far from a real surface's. So may the line-up, where the crystals hardly bond.", "The joined cell has rearranged, moving an atom of H in KMgH₃ by 3.8 Å, and another search could end elsewhere."]}, "run_times": ["structure search with the learned potential PET-MAD and D3 (246 atoms): 660 s on 16 vCPUs (AMD EPYC).", "r²SCAN+rVV10 potentials and edges of a bulk crystal in our DFT code, 2 runs (5 to 8 atoms): 7 s each on 16 vCPUs (AMD EPYC).", "HSE06 band edges of a bulk crystal in our DFT code, 2 runs (5 to 8 atoms): 4 to 20 s each on 16 vCPUs (Intel Xeon).", "r²SCAN+rVV10 relaxation of a slab in our DFT code, 3 runs (96 to 246 atoms): 51 to 255 s each on 16 vCPUs (AMD EPYC).", "r²SCAN+rVV10 single point of a slab in our DFT code, 3 runs (96 to 246 atoms): 34 to 175 s each on 16 vCPUs (AMD EPYC)."]}